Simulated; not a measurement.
{"material": "P6₃/mmc CuS(0001) on Pmc2₁ InGaN₂(010) [wurtzite (10-10)]", "family": "metals on semiconductors and insulators", "design": {"substrate": "InGaN2", "film": "CuS", "fit": 1}, "method": "One abrupt interface between two stoichiometric slabs in vacuum, at 0 K, with the film strained to the substrate. Indices are on the axes of each space group's standard setting. Each crystal was relaxed beforehand in r²SCAN+rVV10 in VASP. The learned potential PET-MAD ranked its faces and endings, and with D3 chose the arrangement, and but for magnetic metals and some other magnets set the film's thinning and inner displacements and each slab's far face, which DFT holds as they are. r²SCAN+rVV10 in our DFT code (PAW, 480 eV, dipole correction) relaxed up to 6 Å on each side of the interface, and the same atoms of each slab alone, for up to three pairs of endings. The values are those of the pair whose joined cell has the lowest energy in that DFT, once their unlike far faces are allowed for. The joined cells have the same atoms, and what one far face costs more than another is taken from single points of the same method, on slabs as wide as one repeat of the ending, which have those far faces, as the potential relaxed them, under the same top. Band edges are those of the unstrained bulk crystals in HSE06, plus any spin–orbit shift, lined up by the atoms' potentials in each slab's middle, and followed to the interface along any field there. The spin–orbit shifts of InGaN₂ are from r²SCAN in VASP.", "check_against_measurements": {"summary": "The barriers were compared with published measurements on 249 pairs, whatever face was measured and with a pair's two barriers related by its measured gap, and were 0.45 eV off for electrons and 0.53 for holes (root mean square), with the largest misses on wide gaps. Their differences between two substrates under one metal beat predicting none, though for electrons only narrowly without the gaps of over 5 eV, but those between two metals on one substrate didn't: they were 0.44 eV off against 0.38, though 70% of those measured at 0.2 eV or more had the right sign. The works were compared with those of 62 pairs, mostly from liquid drops on ceramics or glass and then raised by 28% (the median by which the solid metals' calculated surface energies exceed their liquids' measured surface tensions), and were 0.76 J/m² too high on average, most of all on nitrides, SiC and diamond, and their differences were worse than predicting none (1.04 against 0.54 J/m²). The dipole is unchecked. Where two metals' barriers were calculated to differ by 0.65 eV or more, the measured difference was typically a third of that, so a ranking of metals is the calculation's, and may not hold in real contacts. The 25 electron barriers that were calculated at 0.6 eV or less, with 1.5 eV or more for holes, were 0.5 eV too low on average. About a fifth of the library was added after this comparison: most of its magnets, ordered alloys and semimetals, every crystal of over 24 atoms, and those with Pr, Nd or a noble gas. Eleven electron barriers with those metals, seven of them Cr's, were then 0.77 eV off, or 0.43 without Cr on BN, which was 2.2 eV too low. Three more were stopped unfinished.", "properties": {"electron barrier": {"bar": "missed, with an error in a change of substrate of 0.63 eV, against a bar of 0.40 and 1.31 for predicting no change", "least_change_taken_as_resolved": "0.65 eV"}, "hole barrier": {"bar": "missed, with an error in a change of substrate of 0.80 eV, against a bar of 0.40 and 1.71 for predicting no change", "least_change_taken_as_resolved": "0.8 eV"}}, "failed": {"a barrier's change between two metals on one substrate": "an error of 0.44 eV, against a bar of 0.40 and 0.38 for predicting no change", "work of separation": "an error in a change of 1.04 J/m², against a bar of 0.45 and 0.54 for predicting no change"}}, "known_limit": "Against measurements of liquid metals on crystals with a gap, this method's works of separation did worse than predicting no change. They are those of ideal, clean faces, and can be many times the measured ones, above all on diamond, SiC and nitrides.", "warnings": ["Under this face, InGaN₂'s ordered cell has planes with unlike shares of In and Ga, where a random alloy's are alike. So its bare levels and the values belong to this ordering and ending, and needn't be the alloy's.", "InGaN₂ is a small ordered cell, which stands for a crystal whose mixed atoms are usually disordered. Its gap and band edges may differ from a random one's by a few tenths of an eV.", "Nothing tests how far the two crystals would react in time, or whether this interface could be grown. Other faces, endings or oxygen contents can give very different values."], "caution": "Some of these results are doubtful; see the notes after them.", "substrate": {"formula": "InGaN2", "space_group": "Pmc2_1", "lattice_lengths_A": [3.341, 5.848, 5.45], "face": "(010)", "cells_in_the_ending": 1, "outer_planes_before_relaxing": "InN, GaN at 1.0 Å, GaN at 2.8 Å", "on_the_relaxed_bare_face": "each element's outermost atom lies at a depth of 0.0 Å for N, 0.2 Å for In and 0.8 Å for Ga", "hse06_gap_eV": 1.59, "r2scan_rvv10_gap_without_spin_orbit_coupling_eV": 0.82, "spin_orbit_coupling_included": true, "bare_ionisation_energy_eV": 5.82, "bare_electron_affinity_eV": 4.23}, "film": {"formula": "CuS", "space_group": "P6_3/mmc", "lattice_lengths_A": [3.755, 3.755, 16.253], "face": "(0001)", "cells_in_the_ending": 1, "outer_planes_before_relaxing": "CuS, Cu at 2.3 Å", "on_the_relaxed_bare_face": "each element's outermost atom lies at a depth of 0.0 Å for S and 0.0 Å for Cu", "note": "The lattice lengths are the unstrained crystal's, and the bare levels the strained film's.", "bare_work_function_eV": 5.59}, "fit": "3 cells of CuS(0001) on 2 of InGaN₂(010), with [01-10] along [10-1], in 36.4 Å² and 100 atoms; the film is strained by +2.7% and −3.2% in the plane and +0.2% along its normal", "values": {"electron_barrier_eV": 0.45, "hole_barrier_eV": 1.15, "work_of_separation_J_per_m2": 1.37, "shortest_distance_across_A": 2.0, "interface_dipole_eV": 0.91}, "standard_errors": {}, "definitions": {"electron_barrier_eV": "The substrate's conduction edge less the Fermi level.", "hole_barrier_eV": "The Fermi level less the substrate's valence edge.", "work_of_separation_J_per_m2": "The energy to part the interface into two relaxed slabs, with the film still strained.", "shortest_distance_across_A": "The shortest distance between an atom of the substrate and one of the film.", "interface_dipole_eV": "How far joining raises the film's levels against the substrate's, from where a common vacuum level puts them."}, "search": ["the learned potential PET-MAD, with D3's dispersion, relaxed 32 placings of 4 pairs of endings, and has a work of separation of 1.45 J/m² for this one", "InGaN₂ ends, before relaxing and in one cell of its face, in InN, GaN at 1.0 Å, GaN at 2.8 Å", "CuS ends, before relaxing and in one cell of its face, in CuS, Cu at 2.3 Å", "InGaN₂'s indices are on its ordered cell's axes, and its (010) is the (10-10) face of its parent wurtzite"], "other_endings": ["in the same DFT with CuS ending in Cu, S at 0.7 Å, S at 2.8 Å, which ranks 0.35 J/m² behind: electron barrier 0.02 eV, hole barrier 1.57 eV, dipole −0.49 eV and work of separation 1.62 J/m², with a bare work function of 3.76 eV for CuS and Cu–N nearest across (its joined cell's furthest atom, of Cu, moved 0.59 Å; less sure, for charge in r²SCAN's own bands)", "in the same DFT with InGaN₂ ending in GaN, InN at 1.0 Å and CuS ending in Cu, S at 0.7 Å, S at 2.8 Å, which ranks 0.61 J/m² behind: electron barrier −0.22 eV, hole barrier 1.82 eV, dipole −0.98 eV and work of separation 1.41 J/m², with a bare ionisation energy of 6.56 eV for InGaN₂, a bare work function of 3.76 eV for CuS and Cu–N nearest across (its joined cell's furthest atom, of Cu, moved 0.46 Å; less sure, for charge in r²SCAN's own bands and a negative barrier)"], "bonding": "shortest distance across 2.00 Å (Cu–N, the film's atom first); contacts within 1.17 times their covalent radii and 0.7 Å of both atoms' shortest: Cu–N 5.5 per nm² at 2.00–2.01 Å, Cu–In 2.7 per nm² at 2.63 Å, S–In 2.7 per nm² at 2.82 Å", "structure": {"cell_A": [[3.341, 5.45, 0.0], [-3.341, 5.45, 0.0], [0.0, 0.0, 50.4]], "symbols": "In N Ga N N Ga N In In N Ga N N Ga N In In N Ga N N Ga N In In N Ga N N Ga N In In N Ga N N Ga N In In N Ga N N Ga N In In N Ga N N Ga N In In N Ga N N Ga N In Cu S S Cu Cu S Cu S S Cu Cu S Cu S S Cu Cu S Cu S S Cu Cu S Cu S S Cu Cu S Cu S S Cu Cu S", "substrate_atoms": 64, "positions_from_the_learned_potential_A": [[-0.0, 5.25, 6.78], [0.0, 3.22, 6.55], [-1.67, 8.16, 7.39], [-1.67, 6.23, 7.59], [1.67, 3.5, 9.24], [1.67, 5.43, 9.41], [0.0, 0.57, 10.27], [0.0, 2.74, 10.31], [-0.0, 5.45, 12.35], [-0.0, 3.28, 12.41], [-1.67, 8.17, 13.32], [-1.67, 6.22, 13.42], [1.67, 3.5, 15.1], [1.67, 5.44, 15.2], [-0.0, 0.55, 16.11], [-0.0, 2.72, 16.17], [-0.0, 5.45, 18.2], [-0.0, 3.28, 18.26], [-1.67, 8.17, 19.17], [-1.67, 6.22, 19.27], [1.67, 3.5, 20.95], [1.67, 5.44, 21.05], [-0.0, 0.55, 21.95], [-0.0, 2.72, 22.02], [0.0, 5.46, 24.04], [-0.0, 3.29, 24.09], [1.66, 2.72, 24.99], [-1.67, 6.23, 25.1], [1.6, 3.52, 26.76], [1.64, 5.47, 26.89], [0.01, 0.45, 27.76], [0.01, 2.6, 27.86], [-0.0, 10.7, 6.78], [0.0, 8.67, 6.55], [1.67, 8.16, 7.39], [1.67, 6.23, 7.59], [-1.67, 3.5, 9.24], [-1.67, 5.43, 9.41], [0.0, 6.02, 10.27], [0.0, 8.19, 10.31], [0.0, 10.9, 12.35], [-0.0, 8.73, 12.41], [1.67, 8.17, 13.32], [1.67, 6.22, 13.42], [-1.67, 3.5, 15.1], [-1.67, 5.44, 15.2], [-0.0, 6.0, 16.11], [0.0, 8.17, 16.17], [0.0, 10.9, 18.2], [-0.0, 8.73, 18.26], [1.67, 8.17, 19.17], [1.67, 6.22, 19.27], [-1.67, 3.5, 20.95], [-1.67, 5.44, 21.05], [-0.0, 6.0, 21.95], [0.0, 8.17, 22.02], [-3.34, 5.45, 24.04], [0.0, 8.73, 24.12], [-1.66, 2.72, 25.0], [1.67, 6.23, 25.1], [-1.6, 3.51, 26.79], [-1.62, 5.46, 26.91], [0.01, 6.12, 27.74], [-0.01, 8.26, 27.74], [-1.22, 8.46, 43.85], [0.94, 4.83, 43.65], [0.92, 4.86, 41.46], [-0.26, 3.04, 40.77], [-1.34, 8.49, 38.46], [-0.16, 3.04, 38.46], [-0.22, 3.04, 36.14], [0.94, 4.86, 35.44], [0.95, 4.85, 33.33], [-1.23, 8.48, 32.59], [0.02, 3.07, 30.44], [-1.1, 8.49, 30.28], [-1.22, 4.83, 43.85], [-2.4, 6.64, 43.65], [-2.42, 6.67, 41.46], [-0.26, 10.31, 40.77], [-1.34, 4.86, 38.46], [-0.16, 10.31, 38.46], [-0.22, 10.31, 36.14], [-2.4, 6.67, 35.44], [-2.38, 6.65, 33.33], [-1.22, 4.83, 32.6], [-0.11, 10.43, 29.52], [-1.35, 4.79, 30.38], [2.12, 6.64, 43.85], [0.94, 8.46, 43.65], [0.92, 8.49, 41.46], [-0.26, 6.67, 40.77], [2.0, 6.67, 38.46], [-0.16, 6.67, 38.46], [-0.22, 6.67, 36.14], [0.94, 8.49, 35.44], [0.93, 8.48, 33.34], [2.12, 6.67, 32.67], [0.03, 6.35, 29.72], [2.09, 6.68, 30.46]], "relaxed_positions_A": [[-0.0, 5.25, 6.78], [0.0, 3.22, 6.55], [-1.67, 8.16, 7.39], [-1.67, 6.23, 7.59], [1.67, 3.5, 9.24], [1.67, 5.43, 9.41], [0.0, 0.57, 10.27], [0.0, 2.74, 10.31], [0.0, 5.45, 12.35], [0.0, 3.28, 12.41], [-1.67, 8.17, 13.32], [-1.67, 6.22, 13.42], [1.67, 3.5, 15.1], [1.67, 5.44, 15.2], [0.0, 0.55, 16.11], [0.0, 2.72, 16.17], [0.0, 5.45, 18.2], [0.0, 3.28, 18.26], [-1.67, 8.17, 19.17], [-1.67, 6.22, 19.27], [1.67, 3.5, 20.95], [1.67, 5.44, 21.05], [0.0, 0.55, 21.95], [0.0, 2.72, 22.02], [0.01, 5.46, 24.04], [0.0, 3.29, 24.09], [1.66, 2.72, 25.0], [-1.67, 6.23, 25.1], [1.61, 3.52, 26.77], [1.65, 5.47, 26.9], [0.02, 0.45, 27.75], [0.02, 2.6, 27.87], [-0.0, 10.7, 6.78], [0.0, 8.67, 6.55], [1.67, 8.16, 7.39], [1.67, 6.23, 7.59], [-1.67, 3.5, 9.24], [-1.67, 5.43, 9.41], [0.0, 6.02, 10.27], [0.0, 8.19, 10.31], [0.0, 10.9, 12.35], [0.0, 8.73, 12.41], [1.67, 8.17, 13.32], [1.67, 6.22, 13.42], [-1.67, 3.5, 15.1], [-1.67, 5.44, 15.2], [0.0, 6.0, 16.11], [0.0, 8.17, 16.17], [0.0, 10.9, 18.2], [0.0, 8.73, 18.26], [1.67, 8.17, 19.17], [1.67, 6.22, 19.27], [-1.67, 3.5, 20.95], [-1.67, 5.44, 21.05], [0.0, 6.0, 21.95], [0.0, 8.17, 22.02], [-3.33, 5.45, 24.05], [0.01, 8.73, 24.12], [-1.65, 2.72, 25.0], [1.68, 6.23, 25.1], [-1.59, 3.51, 26.79], [-1.62, 5.46, 26.91], [0.02, 6.12, 27.73], [-0.0, 8.26, 27.74], [-1.23, 8.45, 43.87], [0.93, 4.81, 43.67], [0.91, 4.84, 41.48], [-0.27, 3.03, 40.79], [-1.35, 8.48, 38.48], [-0.17, 3.03, 38.48], [-0.23, 3.03, 36.16], [0.94, 4.84, 35.46], [0.93, 4.84, 33.35], [-1.23, 8.48, 32.61], [-0.01, 3.06, 30.46], [-1.13, 8.49, 30.31], [-1.23, 4.82, 43.87], [-2.41, 6.63, 43.67], [-2.43, 6.66, 41.48], [-0.27, 10.29, 40.79], [-1.35, 4.85, 38.48], [-0.17, 10.3, 38.48], [-0.23, 10.29, 36.16], [-2.4, 6.66, 35.46], [-2.4, 6.66, 33.35], [-1.24, 4.84, 32.62], [-0.11, 10.42, 29.52], [-1.34, 4.8, 30.4], [2.11, 6.63, 43.87], [0.93, 8.45, 43.67], [0.91, 8.48, 41.48], [-0.27, 6.66, 40.79], [1.99, 6.66, 38.48], [-0.17, 6.66, 38.48], [-0.23, 6.66, 36.16], [0.94, 8.48, 35.46], [0.93, 8.48, 33.36], [2.1, 6.67, 32.69], [0.01, 6.4, 29.72], [2.08, 6.66, 30.48]], "largest_force_eV_per_A": 0.04}, "notes_on_the_results": {"warnings": ["The comparison with measurements ranked the pairs of endings by their works of separation less the learned potential's costs of cutting their faces, and wasn't repeated with this ranking."]}, "run_times": ["structure search with the learned potential PET-MAD and D3 (100 atoms): 167 s on 16 vCPUs (AMD EPYC).", "r²SCAN+rVV10 potentials and edges of a bulk crystal in our DFT code (8 atoms): 4 s on 16 vCPUs (AMD EPYC).", "HSE06 band edges of a bulk crystal in our DFT code (8 atoms): 22 s on 16 vCPUs (AMD EPYC).", "r²SCAN+rVV10 relaxation of a slab in our DFT code, 7 runs (36 to 100 atoms): 34 to 934 s each on 16 vCPUs (AMD EPYC, Intel Xeon).", "r²SCAN+rVV10 single point of a slab in our DFT code, 7 runs (36 to 100 atoms): 44 to 396 s each on 16 vCPUs (AMD EPYC, Intel Xeon).", "r²SCAN+rVV10 single points of two or three slabs that differ in their far faces, for the ranking, in our DFT code, 2 runs (12 to 40 atoms): 181 to 232 s each on 16 vCPUs (Intel Xeon).", "HSE06 band edges of InGaN₂, at listed points and over the zone, in our DFT code (8 atoms): 9 s on 16 vCPUs (AMD EPYC)."]}